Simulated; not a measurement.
{"material": "P-42₁m AgYTe₂(100) on P2/c ZnWO₄(010)", "family": "junctions of semiconductors and insulators", "design": {"substrate": "ZnWO4", "film": "AgYTe2", "fit": 1}, "method": "One abrupt interface between two stoichiometric slabs in vacuum, at 0 K, with the film strained to the substrate. Indices are on the axes of each space group's standard setting. Each crystal was relaxed beforehand in r²SCAN+rVV10 in VASP. The learned potential PET-MAD ranked its faces and endings, and with D3 chose the arrangement, and but for magnetic metals and some other magnets set the film's thinning and inner displacements and each slab's far face, which DFT holds as they are. r²SCAN+rVV10 in our DFT code (PAW, 480 eV, dipole correction) relaxed up to 6 Å on each side of the interface, and the same atoms of each slab alone, for up to three pairs of endings. The values are those of the pair with the highest work of separation less the cost of its two cuts, which is the potential's less what the bare slabs gain in DFT. Band edges are those of the unstrained bulk crystals in HSE06, plus any spin–orbit shift from r²SCAN in VASP, lined up by the atoms' potentials in each slab's middle, and followed to the interface along any field there.", "check_against_measurements": {"summary": "The valence offsets were compared with published measurements on 103 pairs, whatever face was measured, and the conduction offsets on 40, many of them derived from measured gaps. They were 0.91 and 0.93 eV off (root mean square). Half of the valence offsets were within 0.38 eV, but 19 missed by over 1 eV, and the worst by 3.9 eV. Sorted afterwards, those with a face that is said to be made neutral by a partly filled plane, or with a warning of a field, did no better than predicting no change, and those with a gap of over 6 eV were about 1.2 eV off. The work and the dipole are unchecked. About a fifth of the library was added after this comparison: most of its magnets, ordered alloys and semimetals, every crystal of over 24 atoms, and those with Pr, Nd or a noble gas.", "properties": {"valence offset": {"bar": "missed, with a mean error in a change of 0.92 eV, against a bar of 0.35 and 1.76 for predicting no change", "least_change_taken_as_resolved": "0.95 eV"}, "conduction offset": {"bar": "missed, with a mean error in a change of 0.70 eV, against a bar of 0.35 and 1.42 for predicting no change", "least_change_taken_as_resolved": "0.95 eV"}}}, "warnings": ["Nothing tests how far the two crystals would react in time, or whether this interface could be grown. Other faces, endings or oxygen contents can give very different values."], "caution": "Some of these results are doubtful; see the notes after them.", "substrate": {"formula": "ZnWO4", "space_group": "P2/c", "lattice_lengths_A": [4.661, 5.689, 4.908], "face": "(010)", "cells_in_the_ending": 1, "outer_planes_before_relaxing": "O₂, Zn at 0.3 Å, W at 1.1 Å, O₂ at 1.6 Å", "on_the_relaxed_bare_face": "each element's outermost atom lies at a depth of 0.0 Å for O, 0.5 Å for Zn and 1.1 Å for W", "hse06_gap_eV": 4.35, "r2scan_rvv10_gap_without_spin_orbit_coupling_eV": 3.26, "spin_orbit_coupling_included": true, "bare_ionisation_energy_eV": 8.18, "bare_electron_affinity_eV": 3.83}, "film": {"formula": "AgYTe2", "space_group": "P-42_1m", "lattice_lengths_A": [7.124, 7.124, 4.634], "face": "(100)", "cells_in_the_ending": 1, "outer_planes_before_relaxing": "Te, AgY at 1.4 Å, Te at 2.9 Å", "on_the_relaxed_bare_face": "each element's outermost atom lies at a depth of 0.0 Å for Te, 1.6 Å for Y and 2.1 Å for Ag", "note": "The lattice lengths are the unstrained crystal's, and the bare levels the strained film's.", "hse06_gap_eV": 1.44, "r2scan_rvv10_gap_without_spin_orbit_coupling_eV": 1.08, "spin_orbit_coupling_included": true, "bare_ionisation_energy_eV": 5.89, "bare_electron_affinity_eV": 4.45}, "fit": "2 cells of AgYTe₂(100) on 3 of ZnWO₄(010), with [001] along [100], in 68.6 Å² and 200 atoms; the film is strained by +3.4% and +0.5% in the plane and −1.8% along its normal", "values": {"valence_offset_eV": 3.55, "conduction_offset_eV": 0.64, "work_of_separation_J_per_m2": 0.44, "shortest_distance_across_A": 2.29, "interface_dipole_eV": 1.26, "alignment": "staggered (type II), with the lower conduction edge in ZnWO₄ and the higher valence edge in AgYTe₂"}, "standard_errors": {}, "definitions": {"valence_offset_eV": "The film's valence edge less the substrate's.", "conduction_offset_eV": "The film's conduction edge less the substrate's.", "work_of_separation_J_per_m2": "The energy to part the interface into two relaxed slabs, with the film still strained.", "shortest_distance_across_A": "The shortest distance between an atom of the substrate and one of the film.", "interface_dipole_eV": "How far joining raises the film's levels against the substrate's, from where a common vacuum level puts them."}, "search": ["the learned potential PET-MAD, with D3's dispersion, relaxed 32 placings, and has a work of separation of 0.51 J/m² for this one", "ZnWO₄ ends, before relaxing and in one cell of its face, in O₂, Zn at 0.3 Å, W at 1.1 Å, O₂ at 1.6 Å", "AgYTe₂ ends, before relaxing and in one cell of its face, in Te, AgY at 1.4 Å, Te at 2.9 Å"], "other_endings": [], "bonding": "shortest distance across 2.29 Å (Y–O, the film's atom first); contacts within 1.17 times their covalent radii and 0.7 Å of both atoms' shortest: Y–O 4.4 per nm² at 2.29–2.40 Å, Te–Zn 2.9 per nm² at 2.47–2.55 Å", "structure": {"cell_A": [[4.661, 0.0, 0.0], [0.123, 14.724, 0.0], [0.0, 0.0, 60.48]], "symbols": "O O Zn W O O O O W Zn O O O O Zn W O O O O W Zn O O O O Zn W O O O O W Zn O O O O Zn W O O O O W Zn O O O O Zn W O O O O W Zn O O O O Zn W O O O O W Zn O O O O Zn W O O O O W Zn O O O O Zn W O O O O W Zn O O O O Zn W O O O O W Zn O O O O Zn W O O O O W Zn O O O O Zn W O O O O W Zn O O O O Zn W O O O O W Zn O O Te Ag Y Te Te Ag Y Te Te Ag Y Te Te Ag Y Te Te Ag Y Te Te Ag Y Te Te Ag Y Te Te Ag Y Te Te Ag Y Te Te Ag Y Te Te Ag Y Te Te Ag Y Te Te Ag Y Te Te Ag Y Te", "substrate_atoms": 144, "positions_from_the_learned_potential_A": [[1.23, 4.59, 6.86], [3.48, 2.78, 6.86], [4.67, 1.24, 7.4], [2.36, 3.69, 7.91], [1.31, 2.19, 8.43], [3.36, 0.28, 8.43], [3.37, 2.75, 9.61], [1.35, 4.62, 9.61], [2.34, 1.23, 10.08], [4.69, 3.68, 10.83], [3.53, 0.47, 11.18], [1.15, 1.98, 11.18], [1.17, 4.43, 12.56], [3.55, 2.93, 12.56], [0.01, 1.23, 12.88], [2.36, 3.68, 13.67], [1.33, 2.14, 14.11], [3.35, 0.32, 14.11], [3.37, 2.77, 15.31], [1.35, 4.59, 15.31], [2.34, 1.23, 15.75], [4.69, 3.68, 16.54], [3.53, 0.48, 16.86], [1.15, 1.98, 16.86], [1.17, 4.43, 18.24], [3.55, 2.93, 18.24], [0.01, 1.23, 18.56], [2.36, 3.68, 19.36], [1.33, 2.14, 19.8], [3.35, 0.32, 19.8], [3.37, 2.77, 20.99], [1.35, 4.59, 20.99], [2.34, 1.23, 21.44], [4.69, 3.68, 22.23], [3.53, 0.48, 22.55], [1.15, 1.98, 22.55], [1.15, 4.45, 23.99], [3.53, 2.94, 24.01], [4.6, 1.18, 24.23], [2.29, 3.63, 25.08], [1.27, 2.11, 25.42], [3.33, 0.35, 25.67], [3.11, 2.85, 26.86], [1.2, 4.7, 26.73], [2.17, 1.21, 27.24], [4.57, 3.7, 27.88], [2.88, 0.79, 28.83], [0.68, 1.83, 27.91], [1.27, 9.5, 6.86], [3.52, 7.69, 6.86], [4.71, 6.14, 7.4], [2.4, 8.59, 7.91], [1.35, 7.09, 8.43], [3.4, 5.18, 8.43], [3.41, 7.66, 9.61], [1.39, 9.52, 9.61], [2.38, 6.14, 10.08], [4.73, 8.59, 10.83], [3.57, 5.38, 11.18], [1.19, 6.89, 11.18], [1.21, 9.34, 12.56], [3.59, 7.84, 12.56], [0.05, 6.14, 12.88], [2.4, 8.59, 13.67], [1.38, 7.05, 14.11], [3.39, 5.22, 14.11], [3.41, 7.68, 15.31], [1.4, 9.5, 15.31], [2.38, 6.14, 15.75], [0.07, 8.59, 16.54], [3.57, 5.38, 16.86], [1.19, 6.89, 16.86], [1.21, 9.34, 18.24], [3.59, 7.84, 18.24], [0.05, 6.14, 18.56], [2.4, 8.59, 19.36], [1.38, 7.05, 19.8], [3.39, 5.22, 19.8], [3.41, 7.68, 20.99], [1.4, 9.5, 20.99], [2.38, 6.14, 21.44], [0.07, 8.59, 22.23], [3.57, 5.38, 22.55], [1.19, 6.89, 22.55], [1.23, 9.34, 23.87], [3.59, 7.78, 23.9], [4.67, 6.11, 24.21], [2.41, 8.59, 24.96], [1.32, 7.08, 25.49], [3.34, 5.2, 25.6], [3.43, 7.61, 26.61], [1.5, 9.46, 26.58], [2.3, 6.17, 27.06], [0.16, 8.54, 27.62], [3.3, 5.57, 28.45], [1.29, 7.12, 28.35], [1.31, 14.4, 6.86], [3.56, 12.6, 6.86], [4.75, 11.05, 7.4], [2.44, 13.5, 7.91], [1.4, 12.0, 8.43], [3.44, 10.09, 8.43], [3.45, 12.57, 9.61], [1.43, 14.43, 9.61], [2.42, 11.04, 10.08], [4.77, 13.5, 10.83], [3.61, 10.29, 11.18], [1.23, 11.8, 11.18], [1.25, 14.25, 12.56], [3.63, 12.75, 12.56], [0.09, 11.04, 12.88], [2.44, 13.5, 13.67], [1.42, 11.95, 14.11], [3.43, 10.13, 14.11], [3.45, 12.59, 15.31], [1.44, 14.41, 15.31], [2.42, 11.04, 15.75], [0.11, 13.5, 16.54], [3.61, 10.29, 16.86], [1.23, 11.79, 16.86], [1.25, 14.25, 18.24], [3.63, 12.75, 18.24], [0.09, 11.04, 18.56], [2.44, 13.5, 19.36], [1.42, 11.95, 19.8], [3.43, 10.13, 19.8], [3.45, 12.59, 20.99], [1.44, 14.41, 20.99], [2.42, 11.04, 21.44], [0.11, 13.5, 22.23], [3.61, 10.29, 22.55], [1.23, 11.79, 22.55], [1.3, 14.26, 24.01], [3.7, 12.81, 23.97], [0.14, 11.09, 24.18], [2.47, 13.49, 25.09], [1.51, 11.93, 25.48], [3.53, 10.06, 25.39], [3.6, 12.46, 26.66], [1.5, 14.25, 26.79], [2.66, 10.9, 27.12], [0.32, 13.14, 27.82], [3.73, 10.0, 28.22], [1.5, 11.56, 28.24], [4.5, 1.23, 53.62], [0.23, 3.03, 51.61], [2.15, 0.16, 52.06], [4.62, 13.08, 50.8], [2.27, 2.06, 49.79], [1.05, 14.58, 48.52], [4.65, 3.69, 48.5], [2.37, 12.49, 47.1], [4.32, 1.45, 46.43], [0.98, 3.64, 45.02], [2.05, 14.68, 45.02], [4.43, 13.2, 43.6], [2.3, 2.15, 42.93], [1.09, 14.69, 41.52], [4.69, 3.64, 41.52], [2.37, 12.49, 40.11], [4.32, 1.45, 39.43], [0.98, 3.64, 38.02], [2.05, 14.68, 38.02], [4.43, 13.2, 36.6], [2.3, 2.15, 35.93], [1.29, 14.58, 34.69], [0.06, 3.71, 34.46], [2.31, 12.43, 33.12], [4.27, 1.22, 32.72], [2.88, 3.34, 31.62], [2.02, 0.29, 30.84], [4.43, 13.18, 30.23], [4.56, 8.59, 53.62], [0.29, 10.39, 51.61], [2.21, 7.53, 52.06], [4.56, 5.72, 50.8], [2.33, 9.43, 49.79], [0.99, 7.21, 48.52], [4.71, 11.06, 48.5], [2.3, 5.12, 47.1], [4.38, 8.82, 46.43], [1.05, 11.0, 45.02], [1.99, 7.32, 45.02], [4.37, 5.84, 43.6], [2.36, 9.51, 42.93], [1.03, 7.33, 41.52], [4.75, 11.0, 41.52], [2.3, 5.12, 40.11], [4.38, 8.82, 39.43], [1.05, 11.0, 38.02], [1.99, 7.32, 38.02], [4.37, 5.84, 36.6], [2.36, 9.51, 35.93], [0.8, 7.61, 34.46], [4.68, 11.02, 34.49], [2.41, 5.44, 33.39], [4.72, 8.28, 31.74], [0.71, 10.86, 31.33], [2.37, 6.53, 30.34], [0.6, 4.1, 30.3]], "relaxed_positions_A": [[1.23, 4.59, 6.86], [3.48, 2.78, 6.86], [4.67, 1.24, 7.4], [2.36, 3.69, 7.91], [1.31, 2.19, 8.43], [3.36, 0.28, 8.43], [3.37, 2.75, 9.61], [1.35, 4.62, 9.61], [2.34, 1.23, 10.08], [4.69, 3.68, 10.83], [3.53, 0.47, 11.18], [1.15, 1.98, 11.18], [1.17, 4.43, 12.56], [3.55, 2.93, 12.56], [0.01, 1.23, 12.88], [2.36, 3.68, 13.67], [1.33, 2.14, 14.11], [3.35, 0.32, 14.11], [3.37, 2.77, 15.31], [1.35, 4.59, 15.31], [2.34, 1.23, 15.75], [4.69, 3.68, 16.54], [3.53, 0.48, 16.86], [1.15, 1.98, 16.86], [1.17, 4.43, 18.24], [3.55, 2.93, 18.24], [0.01, 1.23, 18.56], [2.36, 3.68, 19.36], [1.33, 2.14, 19.8], [3.35, 0.32, 19.8], [3.37, 2.77, 20.99], [1.35, 4.59, 20.99], [2.34, 1.23, 21.44], [4.69, 3.68, 22.23], [3.53, 0.48, 22.55], [1.15, 1.98, 22.55], [1.15, 4.47, 23.97], [3.52, 2.95, 23.99], [4.58, 1.18, 24.28], [2.29, 3.64, 25.08], [1.27, 2.12, 25.4], [3.34, 0.33, 25.66], [3.09, 2.85, 26.85], [1.21, 4.7, 26.71], [2.14, 1.21, 27.25], [4.56, 3.7, 27.88], [2.82, 0.83, 28.84], [0.62, 1.81, 27.86], [1.27, 9.5, 6.86], [3.52, 7.69, 6.86], [4.71, 6.14, 7.4], [2.4, 8.59, 7.91], [1.35, 7.09, 8.43], [3.4, 5.18, 8.43], [3.41, 7.66, 9.61], [1.39, 9.52, 9.61], [2.38, 6.14, 10.08], [4.73, 8.59, 10.83], [3.57, 5.38, 11.18], [1.19, 6.89, 11.18], [1.21, 9.34, 12.56], [3.59, 7.84, 12.56], [0.05, 6.14, 12.88], [2.4, 8.59, 13.67], [1.38, 7.05, 14.11], [3.39, 5.22, 14.11], [3.41, 7.68, 15.31], [1.4, 9.5, 15.31], [2.38, 6.14, 15.75], [0.07, 8.59, 16.54], [3.57, 5.38, 16.86], [1.19, 6.89, 16.86], [1.21, 9.34, 18.24], [3.59, 7.84, 18.24], [0.05, 6.14, 18.56], [2.4, 8.59, 19.36], [1.38, 7.05, 19.8], [3.39, 5.22, 19.8], [3.41, 7.68, 20.99], [1.4, 9.5, 20.99], [2.38, 6.14, 21.44], [0.07, 8.59, 22.23], [3.57, 5.38, 22.55], [1.19, 6.89, 22.55], [1.23, 9.34, 23.86], [3.59, 7.77, 23.89], [4.66, 6.1, 24.3], [2.4, 8.58, 24.96], [1.32, 7.09, 25.49], [3.34, 5.19, 25.6], [3.44, 7.61, 26.61], [1.49, 9.47, 26.59], [2.31, 6.17, 27.11], [0.15, 8.55, 27.67], [3.3, 5.57, 28.47], [1.27, 7.11, 28.34], [1.31, 14.4, 6.86], [3.56, 12.6, 6.86], [4.75, 11.05, 7.4], [2.44, 13.5, 7.91], [1.4, 12.0, 8.43], [3.44, 10.09, 8.43], [3.45, 12.57, 9.61], [1.43, 14.43, 9.61], [2.42, 11.04, 10.08], [4.77, 13.5, 10.83], [3.61, 10.29, 11.18], [1.23, 11.8, 11.18], [1.25, 14.25, 12.56], [3.63, 12.75, 12.56], [0.09, 11.04, 12.88], [2.44, 13.5, 13.67], [1.42, 11.95, 14.11], [3.43, 10.13, 14.11], [3.45, 12.59, 15.31], [1.44, 14.41, 15.31], [2.42, 11.04, 15.75], [0.11, 13.5, 16.54], [3.61, 10.29, 16.86], [1.23, 11.79, 16.86], [1.25, 14.25, 18.24], [3.63, 12.75, 18.24], [0.09, 11.04, 18.56], [2.44, 13.5, 19.36], [1.42, 11.95, 19.8], [3.43, 10.13, 19.8], [3.45, 12.59, 20.99], [1.44, 14.41, 20.99], [2.42, 11.04, 21.44], [0.11, 13.5, 22.23], [3.61, 10.29, 22.55], [1.23, 11.79, 22.55], [1.3, 14.27, 23.99], [3.7, 12.8, 23.95], [0.14, 11.08, 24.24], [2.48, 13.49, 25.08], [1.51, 11.93, 25.47], [3.52, 10.05, 25.39], [3.6, 12.46, 26.63], [1.5, 14.24, 26.76], [2.63, 10.92, 27.12], [0.29, 13.19, 27.85], [3.72, 10.03, 28.2], [1.47, 11.59, 28.24], [4.47, 1.24, 53.72], [0.2, 3.04, 51.71], [2.12, 0.17, 52.15], [4.59, 13.09, 50.89], [2.24, 2.07, 49.89], [1.02, 14.58, 48.61], [4.62, 3.7, 48.59], [2.34, 12.5, 47.2], [4.29, 1.46, 46.52], [0.96, 3.65, 45.11], [2.02, 14.69, 45.11], [4.4, 13.21, 43.69], [2.27, 2.15, 43.03], [1.06, 14.7, 41.61], [4.66, 3.64, 41.61], [2.34, 12.5, 40.2], [4.29, 1.46, 39.52], [0.96, 3.65, 38.11], [2.02, 14.69, 38.11], [4.4, 13.21, 36.7], [2.27, 2.15, 36.03], [1.3, 14.54, 34.79], [0.02, 3.71, 34.58], [2.3, 12.4, 33.17], [4.26, 1.2, 32.84], [3.03, 3.37, 31.65], [2.0, 0.32, 30.93], [4.42, 13.2, 30.26], [4.53, 8.6, 53.72], [0.26, 10.4, 51.71], [2.18, 7.53, 52.15], [4.53, 5.73, 50.89], [2.3, 9.44, 49.89], [0.96, 7.22, 48.61], [4.68, 11.06, 48.59], [2.27, 5.13, 47.2], [4.35, 8.83, 46.52], [1.02, 11.01, 45.11], [1.96, 7.33, 45.11], [4.34, 5.85, 43.69], [2.33, 9.52, 43.03], [1.0, 7.34, 41.61], [4.72, 11.01, 41.61], [2.27, 5.13, 40.2], [4.35, 8.83, 39.52], [1.02, 11.01, 38.11], [1.96, 7.33, 38.11], [4.34, 5.85, 36.7], [2.33, 9.52, 36.03], [0.78, 7.66, 34.47], [4.67, 11.06, 34.62], [2.35, 5.42, 33.42], [4.67, 8.25, 31.67], [0.65, 10.85, 31.37], [2.31, 6.5, 30.42], [0.72, 3.94, 30.28]], "largest_force_eV_per_A": 0.069}, "notes_on_the_results": {"warnings": ["The joined cell has rearranged, moving an atom of Te in AgYTe₂ by 2.2 Å, and another search could end elsewhere."]}, "run_times": ["structure search with the learned potential PET-MAD and D3 (200 atoms): 478 s on 16 vCPUs (AMD EPYC).", "r²SCAN+rVV10 potentials and edges of a bulk crystal in our DFT code, 2 runs (8 to 12 atoms): 6 to 11 s each on 16 vCPUs (AMD EPYC, Intel Xeon).", "HSE06 band edges of a bulk crystal in our DFT code, 2 runs (8 to 12 atoms): 9 to 19 s each on 16 vCPUs (AMD EPYC).", "r²SCAN+rVV10 relaxation of a slab in our DFT code, 3 runs (56 to 200 atoms): 94 to 1,193 s each on 16 vCPUs (AMD EPYC).", "r²SCAN+rVV10 single point of a slab in our DFT code, 3 runs (56 to 200 atoms): 65 to 510 s each on 16 vCPUs (AMD EPYC)."]}